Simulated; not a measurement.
{"material": "I-42d ZnCN₂(110) on P-4m2 InGaAs₂(100) [zincblende (110)]", "family": "junctions of semiconductors and insulators", "design": {"substrate": "InGaAs2", "film": "ZnCN2", "fit": 1}, "method": "One abrupt interface between two stoichiometric slabs in vacuum, at 0 K, with the film strained to the substrate. Indices are on the axes of each space group's standard setting. Each crystal was relaxed beforehand in r²SCAN+rVV10 in VASP. The learned potential PET-MAD ranked its faces and endings, and with D3 chose the arrangement, and but for magnetic metals and some other magnets set the film's thinning and inner displacements and each slab's far face, which DFT holds as they are. r²SCAN+rVV10 in our DFT code (PAW, 480 eV, dipole correction) relaxed up to 6 Å on each side of the interface, and the same atoms of each slab alone, for up to three pairs of endings. The values are those of the pair with the highest work of separation less the cost of its two cuts, which is the potential's less what the bare slabs gain in DFT. Band edges are those of the unstrained bulk crystals in HSE06, plus any spin–orbit shift from r²SCAN in VASP, lined up by the atoms' potentials in each slab's middle, and followed to the interface along any field there.", "check_against_measurements": {"summary": "The valence offsets were compared with published measurements on 103 pairs, whatever face was measured, and the conduction offsets on 40, many of them derived from measured gaps. They were 0.91 and 0.93 eV off (root mean square). Half of the valence offsets were within 0.38 eV, but 19 missed by over 1 eV, and the worst by 3.9 eV. Sorted afterwards, those with a face that is said to be made neutral by a partly filled plane, or with a warning of a field, did no better than predicting no change, and those with a gap of over 6 eV were about 1.2 eV off. The work and the dipole are unchecked. About a fifth of the library was added after this comparison: most of its magnets, ordered alloys and semimetals, every crystal of over 24 atoms, and those with Pr, Nd or a noble gas.", "properties": {"valence offset": {"bar": "missed, with a mean error in a change of 0.92 eV, against a bar of 0.35 and 1.76 for predicting no change", "least_change_taken_as_resolved": "0.95 eV"}, "conduction offset": {"bar": "missed, with a mean error in a change of 0.70 eV, against a bar of 0.35 and 1.42 for predicting no change", "least_change_taken_as_resolved": "0.95 eV"}}}, "known_limit": "Our DFT code often warns that a k-mesh, which is shifted off Γ, lacks the crystal's symmetry. For 107 bulk crystals with that warning, the HSE06 gaps were within 0.1 eV of VASP's. Its effect on the slabs is untested.", "warnings": ["Under this face, InGaAs₂'s ordered cell has planes with unlike shares of In and Ga, where a random alloy's are alike. So its bare levels and the values belong to this ordering and ending, and needn't be the alloy's.", "InGaAs₂ is a small ordered cell, which stands for a crystal whose mixed atoms are usually disordered. Its gap and band edges may differ from a random one's by a few tenths of an eV.", "Nothing tests how far the two crystals would react in time, or whether this interface could be grown. Other faces, endings or oxygen contents can give very different values."], "substrate": {"formula": "InGaAs2", "space_group": "P-4m2", "lattice_lengths_A": [4.129, 4.129, 5.929], "face": "(100)", "cells_in_the_ending": 1, "outer_planes_before_relaxing": "InAs, GaAs at 2.1 Å", "on_the_relaxed_bare_face": "each element's outermost atom lies at a depth of 0.0 Å for As, 0.6 Å for In and 2.2 Å for Ga", "hse06_gap_eV": 0.56, "r2scan_rvv10_gap_without_spin_orbit_coupling_eV": 0.33, "spin_orbit_coupling_included": true, "bare_ionisation_energy_eV": 4.94, "bare_electron_affinity_eV": 4.38}, "film": {"formula": "ZnCN2", "space_group": "I-42d", "lattice_lengths_A": [8.693, 8.693, 5.449], "face": "(110)", "cells_in_the_ending": 1, "outer_planes_before_relaxing": "N, ZnC at 0.5 Å, N₂ at 0.8 Å, ZnC at 1.1 Å", "on_the_relaxed_bare_face": "each element's outermost atom lies at a depth of 0.0 Å for N, 0.2 Å for C and 0.8 Å for Zn", "note": "The lattice lengths are the unstrained crystal's, and the bare levels the strained film's.", "hse06_gap_eV": 4.92, "r2scan_rvv10_gap_without_spin_orbit_coupling_eV": 3.79, "spin_orbit_coupling_included": true, "bare_ionisation_energy_eV": 7.45, "bare_electron_affinity_eV": 2.53}, "fit": "3 cells of ZnCN₂(110) on 4 of InGaAs₂(100), with [1-13] along [021], in 97.9 Å² and 240 atoms; the film is strained by +1.0% and −3.5% in the plane and +0.1% along its normal", "values": {"valence_offset_eV": -1.91, "conduction_offset_eV": 2.45, "work_of_separation_J_per_m2": 0.71, "shortest_distance_across_A": 2.35, "interface_dipole_eV": 0.6, "alignment": "straddling (type I), with the lower conduction edge in InGaAs₂ and the higher valence edge in InGaAs₂"}, "standard_errors": {}, "definitions": {"valence_offset_eV": "The film's valence edge less the substrate's.", "conduction_offset_eV": "The film's conduction edge less the substrate's.", "work_of_separation_J_per_m2": "The energy to part the interface into two relaxed slabs, with the film still strained.", "shortest_distance_across_A": "The shortest distance between an atom of the substrate and one of the film.", "interface_dipole_eV": "How far joining raises the film's levels against the substrate's, from where a common vacuum level puts them."}, "search": ["the learned potential PET-MAD, with D3's dispersion, relaxed 32 placings of 2 pairs of endings, and has a work of separation of 0.59 J/m² for this one", "InGaAs₂ ends, before relaxing and in one cell of its face, in InAs, GaAs at 2.1 Å", "ZnCN₂ ends, before relaxing and in one cell of its face, in N, ZnC at 0.5 Å, N₂ at 0.8 Å, ZnC at 1.1 Å", "InGaAs₂'s indices are on its ordered cell's axes, and its (100) is the (110) face of its parent zincblende"], "other_endings": ["in the same DFT with InGaAs₂ ending in GaAs, InAs at 2.1 Å, which ranks 0.05 J/m² behind: valence offset −1.90 eV, conduction offset +2.46 eV, dipole +0.37 eV and work of separation 0.66 J/m², with a bare ionisation energy of 5.18 eV for InGaAs₂ and N–Ga nearest across (its joined cell's furthest atom, of N, moved 0.93 Å)"], "bonding": "shortest distance across 2.35 Å (N–In, the film's atom first); contacts within 1.17 times their covalent radii and 0.7 Å of both atoms' shortest: N–In 3.1 per nm² at 2.35–2.40 Å, Zn–As 3.1 per nm² at 2.46–2.61 Å", "structure": {"cell_A": [[8.257, 5.929, 0.0], [-8.257, 5.929, 0.0], [0.0, 0.0, 56.0]], "symbols": "Ga As In As Ga As In As Ga As In As Ga As In As Ga As In As Ga As In As Ga As In As Ga As In As Ga As In As Ga As In As Ga As In As Ga As In As Ga As In As Ga As In As Ga As In As Ga As In As Ga As In As Ga As In As Ga As In As Ga As In As Ga As In As Ga As In As Ga As In As Ga As In As N C Zn N N Zn C N N C Zn N N Zn C N N C Zn N N Zn C N N C Zn N N Zn C N N C Zn N N Zn C N N C Zn N N Zn C N N C Zn N N Zn C N N C Zn N N Zn C N N C Zn N N Zn C N N C Zn N N Zn C N N C Zn N N Zn C N N C Zn N N Zn C N N C Zn N N Zn C N N C Zn N N Zn C N N C Zn N N Zn C N N C Zn N N Zn C N N C Zn N N Zn C N N C Zn N N Zn C N", "substrate_atoms": 96, "positions_from_the_learned_potential_A": [[-2.07, 8.5, 7.88], [-4.13, 7.4, 7.11], [-4.13, 5.96, 9.34], [-2.07, 10.27, 9.54], [-2.06, 8.87, 11.58], [-4.13, 7.49, 11.51], [-4.13, 5.93, 13.62], [-2.06, 10.26, 13.62], [-2.06, 8.89, 15.68], [-4.13, 7.53, 15.68], [-4.13, 5.93, 17.74], [-2.06, 10.26, 17.74], [-2.06, 8.89, 19.81], [-4.13, 7.53, 19.81], [-4.13, 5.93, 21.87], [-2.06, 10.26, 21.87], [-2.06, 8.89, 23.94], [-4.13, 7.53, 23.94], [-4.13, 5.92, 26.01], [-2.05, 10.25, 25.97], [-2.06, 8.99, 28.1], [-4.11, 7.54, 28.07], [-4.32, 5.87, 30.06], [-2.05, 10.2, 30.18], [2.06, 2.57, 7.88], [-0.0, 1.47, 7.11], [0.0, 0.03, 9.34], [2.06, 4.35, 9.54], [2.07, 2.94, 11.58], [0.0, 1.56, 11.51], [0.0, 0.0, 13.62], [2.06, 4.33, 13.62], [2.06, 2.96, 15.68], [-0.0, 1.6, 15.68], [0.0, 0.0, 17.74], [2.06, 4.33, 17.74], [2.06, 2.96, 19.81], [-0.0, 1.6, 19.81], [0.0, 0.0, 21.87], [2.06, 4.33, 21.87], [2.06, 2.96, 23.94], [-0.0, 1.6, 23.94], [-0.02, 0.04, 26.03], [2.07, 4.34, 25.98], [2.1, 2.97, 28.03], [-0.0, 1.67, 28.09], [0.06, 11.69, 29.92], [2.18, 4.11, 30.18], [2.06, 8.5, 7.88], [-0.0, 7.4, 7.11], [0.0, 5.96, 9.34], [2.06, 10.27, 9.54], [2.07, 8.87, 11.58], [0.0, 7.49, 11.51], [0.0, 5.93, 13.62], [2.06, 10.26, 13.62], [2.06, 8.89, 15.68], [0.0, 7.53, 15.68], [0.0, 5.93, 17.74], [2.06, 10.26, 17.74], [2.06, 8.89, 19.81], [0.0, 7.53, 19.81], [0.0, 5.93, 21.87], [2.06, 10.26, 21.87], [2.06, 8.89, 23.94], [0.0, 7.53, 23.94], [-0.01, 5.93, 26.0], [2.04, 10.28, 25.98], [2.04, 8.91, 28.03], [-0.01, 7.53, 28.09], [0.07, 5.58, 29.83], [2.01, 10.04, 30.17], [-2.07, 2.57, 7.88], [4.12, 7.4, 7.11], [4.13, 5.96, 9.34], [-2.07, 4.35, 9.54], [-2.06, 2.94, 11.58], [4.13, 7.49, 11.51], [4.13, 5.93, 13.62], [-2.06, 4.33, 13.62], [-2.06, 2.96, 15.68], [4.13, 7.53, 15.68], [4.13, 5.93, 17.74], [-2.06, 4.33, 17.74], [-2.06, 2.96, 19.81], [4.13, 7.53, 19.81], [4.13, 5.93, 21.87], [-2.06, 4.33, 21.87], [-2.06, 2.96, 23.94], [4.13, 7.53, 23.94], [4.15, 5.93, 26.01], [-2.07, 4.32, 26.0], [-2.1, 3.01, 28.12], [4.11, 7.57, 28.06], [4.13, 5.8, 29.94], [-2.17, 4.34, 30.2], [-4.82, 3.88, 48.89], [2.34, 9.4, 48.71], [1.07, 7.13, 48.08], [1.17, 8.97, 48.54], [2.67, 6.08, 48.13], [-3.13, 4.08, 48.04], [3.79, 6.4, 47.76], [4.89, 6.64, 47.31], [-3.31, 3.8, 45.99], [-4.43, 4.05, 45.58], [-0.36, 6.33, 45.33], [-5.56, 4.37, 45.22], [1.3, 7.36, 45.09], [1.02, 9.35, 44.89], [2.41, 7.0, 44.71], [3.52, 6.71, 44.31], [-2.0, 3.7, 42.91], [-3.07, 3.32, 42.48], [3.79, 6.86, 42.31], [4.11, 8.83, 42.07], [-0.02, 5.86, 42.07], [2.41, 9.82, 41.83], [1.05, 6.28, 41.66], [2.13, 6.66, 41.23], [2.13, 9.65, 39.84], [-1.7, 4.1, 39.4], [2.41, 6.49, 39.23], [-2.77, 4.51, 39.0], [4.11, 7.48, 38.99], [-4.47, 3.52, 38.76], [5.18, 7.06, 38.59], [0.75, 6.69, 38.15], [-4.76, 3.7, 36.75], [2.38, 9.34, 36.35], [1.03, 7.01, 36.22], [1.27, 8.98, 36.0], [2.62, 5.97, 35.77], [-3.13, 4.03, 35.68], [3.75, 6.33, 35.5], [4.89, 6.63, 35.16], [-3.47, 3.76, 33.7], [-4.63, 4.05, 33.44], [-0.34, 6.39, 33.25], [-5.78, 4.4, 33.24], [1.23, 7.33, 32.49], [0.93, 9.33, 32.48], [2.39, 6.99, 32.26], [3.55, 6.7, 32.0], [0.69, 3.88, 48.89], [-0.42, 3.47, 48.71], [-1.68, 1.21, 48.08], [-1.58, 3.04, 48.54], [-0.08, 0.15, 48.13], [2.37, 4.08, 48.04], [-7.22, 6.4, 47.76], [-6.11, 6.64, 47.31], [2.19, 3.8, 45.99], [1.07, 4.05, 45.58], [5.14, 6.33, 45.33], [-0.05, 4.37, 45.22], [-1.46, 1.43, 45.09], [-1.73, 3.42, 44.89], [-0.35, 1.08, 44.71], [0.76, 0.78, 44.31], [3.51, 3.7, 42.91], [2.43, 3.32, 42.48], [1.04, 0.93, 42.31], [1.36, 2.9, 42.07], [5.49, 5.86, 42.07], [-0.34, 3.89, 41.83], [6.56, 6.28, 41.66], [-0.62, 0.74, 41.23], [-0.62, 3.72, 39.84], [3.81, 4.1, 39.4], [-0.34, 0.56, 39.23], [2.74, 4.51, 39.0], [1.36, 1.55, 38.99], [1.04, 3.52, 38.76], [-5.83, 7.06, 38.59], [6.26, 6.69, 38.15], [0.76, 3.66, 36.75], [-0.36, 3.38, 36.38], [6.52, 6.98, 36.2], [-1.49, 3.04, 36.05], [-0.1, 0.08, 35.74], [2.36, 3.98, 35.63], [-7.24, 6.39, 35.43], [-6.12, 6.73, 35.07], [2.01, 3.63, 33.66], [0.88, 3.98, 33.34], [5.07, 6.3, 33.21], [-0.24, 4.38, 33.06], [-1.63, 1.47, 32.69], [-1.93, 3.45, 32.5], [-0.51, 1.09, 32.41], [0.6, 0.72, 32.02], [-2.07, 9.81, 48.89], [-3.17, 9.4, 48.71], [-4.43, 7.13, 48.08], [3.92, 3.04, 48.54], [-2.83, 6.08, 48.13], [-0.38, 10.0, 48.04], [-1.72, 6.4, 47.76], [-0.61, 6.64, 47.31], [-0.56, 9.73, 45.99], [-1.68, 9.98, 45.58], [-5.87, 6.33, 45.33], [5.45, 4.37, 45.22], [-4.21, 7.36, 45.09], [3.77, 3.42, 44.89], [-3.1, 7.0, 44.71], [-1.99, 6.71, 44.31], [0.75, 9.63, 42.91], [-0.32, 9.25, 42.48], [-1.71, 6.86, 42.31], [-1.39, 8.83, 42.07], [-5.52, 5.86, 42.07], [5.17, 3.89, 41.83], [-4.45, 6.28, 41.66], [-3.38, 6.66, 41.23], [4.88, 3.72, 39.84], [1.05, 10.03, 39.4], [-3.09, 6.49, 39.23], [-0.02, 10.44, 39.0], [-1.39, 7.48, 38.99], [-1.71, 9.45, 38.76], [-0.32, 7.06, 38.59], [-4.75, 6.69, 38.15], [-1.97, 9.6, 36.72], [-3.1, 9.32, 36.36], [-4.52, 6.99, 36.19], [4.03, 3.04, 36.03], [-2.86, 6.02, 35.82], [-0.39, 9.94, 35.56], [-1.73, 6.37, 35.54], [-0.59, 6.65, 35.2], [-0.74, 9.66, 33.55], [-1.92, 9.88, 33.29], [-5.99, 6.4, 33.08], [5.16, 4.25, 33.1], [-4.44, 7.23, 32.08], [3.5, 3.34, 32.36], [-3.2, 7.04, 32.37], [-2.04, 6.9, 32.5]], "relaxed_positions_A": [[-2.07, 8.5, 7.88], [-4.13, 7.4, 7.11], [-4.13, 5.96, 9.34], [-2.07, 10.27, 9.54], [-2.06, 8.87, 11.58], [-4.13, 7.49, 11.51], [-4.13, 5.93, 13.62], [-2.06, 10.26, 13.62], [-2.06, 8.89, 15.68], [-4.13, 7.53, 15.68], [-4.13, 5.93, 17.74], [-2.06, 10.26, 17.74], [-2.06, 8.89, 19.81], [-4.13, 7.53, 19.81], [-4.13, 5.93, 21.87], [-2.06, 10.26, 21.87], [-2.06, 8.89, 23.94], [-4.13, 7.53, 23.94], [-4.13, 5.93, 26.01], [-2.06, 10.25, 25.98], [-2.06, 8.99, 28.11], [-4.12, 7.55, 28.08], [-4.34, 5.87, 30.05], [-2.04, 10.2, 30.19], [2.06, 2.57, 7.88], [-0.0, 1.47, 7.11], [0.0, 0.03, 9.34], [2.06, 4.35, 9.54], [2.07, 2.94, 11.58], [0.0, 1.56, 11.51], [0.0, 0.0, 13.62], [2.06, 4.33, 13.62], [2.06, 2.96, 15.68], [0.0, 1.6, 15.68], [0.0, 0.0, 17.74], [2.06, 4.33, 17.74], [2.06, 2.96, 19.81], [0.0, 1.6, 19.81], [0.0, 0.0, 21.87], [2.06, 4.33, 21.87], [2.06, 2.96, 23.94], [0.0, 1.6, 23.94], [-0.02, 0.04, 26.03], [2.07, 4.35, 25.98], [2.1, 2.98, 28.03], [-0.0, 1.69, 28.08], [0.05, 11.69, 29.89], [2.18, 4.13, 30.2], [2.06, 8.5, 7.88], [-0.0, 7.4, 7.11], [0.0, 5.96, 9.34], [2.06, 10.27, 9.54], [2.07, 8.87, 11.58], [0.0, 7.49, 11.51], [0.0, 5.93, 13.62], [2.06, 10.26, 13.62], [2.06, 8.89, 15.68], [0.0, 7.53, 15.68], [0.0, 5.93, 17.74], [2.06, 10.26, 17.74], [2.06, 8.89, 19.81], [0.0, 7.53, 19.81], [0.0, 5.93, 21.87], [2.06, 10.26, 21.87], [2.06, 8.89, 23.94], [0.0, 7.53, 23.94], [-0.01, 5.94, 26.02], [2.04, 10.28, 25.98], [2.03, 8.9, 28.01], [-0.02, 7.52, 28.13], [0.07, 5.63, 29.93], [2.0, 10.03, 30.15], [-2.07, 2.57, 7.88], [4.12, 7.4, 7.11], [4.13, 5.96, 9.34], [-2.07, 4.35, 9.54], [-2.06, 2.94, 11.58], [4.13, 7.49, 11.51], [4.13, 5.93, 13.62], [-2.06, 4.33, 13.62], [-2.06, 2.96, 15.68], [4.13, 7.53, 15.68], [4.13, 5.93, 17.74], [-2.06, 4.33, 17.74], [-2.06, 2.96, 19.81], [4.13, 7.53, 19.81], [4.13, 5.93, 21.87], [-2.06, 4.33, 21.87], [-2.06, 2.96, 23.94], [4.13, 7.53, 23.94], [4.15, 5.93, 26.0], [-2.07, 4.33, 26.0], [-2.1, 3.02, 28.1], [4.11, 7.58, 28.04], [4.14, 5.81, 29.92], [-2.18, 4.35, 30.19], [-4.8, 3.88, 48.9], [2.35, 9.41, 48.72], [1.09, 7.14, 48.09], [1.19, 8.98, 48.55], [2.69, 6.08, 48.14], [-3.12, 4.08, 48.06], [3.8, 6.41, 47.77], [4.91, 6.64, 47.32], [-3.29, 3.8, 46.0], [-4.42, 4.05, 45.6], [-0.35, 6.33, 45.34], [-5.54, 4.37, 45.23], [1.31, 7.36, 45.1], [1.03, 9.36, 44.9], [2.42, 7.01, 44.72], [3.53, 6.71, 44.32], [-1.98, 3.71, 42.92], [-3.06, 3.32, 42.49], [3.81, 6.86, 42.32], [4.13, 8.83, 42.08], [-0.0, 5.87, 42.08], [2.43, 9.82, 41.84], [1.07, 6.28, 41.67], [2.15, 6.67, 41.24], [2.15, 9.66, 39.85], [-1.68, 4.11, 39.42], [2.43, 6.49, 39.24], [-2.75, 4.52, 39.01], [4.13, 7.48, 39.01], [-4.45, 3.53, 38.77], [5.2, 7.07, 38.6], [0.77, 6.69, 38.17], [-4.75, 3.7, 36.76], [2.39, 9.32, 36.36], [1.04, 6.97, 36.22], [1.28, 8.95, 36.0], [2.63, 5.94, 35.79], [-3.12, 3.99, 35.67], [3.77, 6.3, 35.51], [4.9, 6.6, 35.16], [-3.48, 3.74, 33.7], [-4.64, 4.04, 33.43], [-0.34, 6.38, 33.24], [-5.79, 4.39, 33.23], [1.21, 7.31, 32.43], [0.92, 9.33, 32.42], [2.39, 6.99, 32.25], [3.55, 6.72, 32.0], [0.7, 3.88, 48.9], [-0.4, 3.48, 48.72], [-1.66, 1.21, 48.09], [-1.56, 3.05, 48.55], [-0.06, 0.16, 48.14], [2.39, 4.08, 48.06], [-7.21, 6.41, 47.77], [-6.1, 6.64, 47.32], [2.21, 3.8, 46.0], [1.09, 4.05, 45.6], [5.16, 6.33, 45.34], [-0.03, 4.37, 45.23], [-1.44, 1.43, 45.1], [-1.72, 3.43, 44.9], [-0.33, 1.08, 44.72], [0.78, 0.78, 44.32], [3.52, 3.71, 42.92], [2.45, 3.32, 42.49], [1.06, 0.93, 42.32], [1.38, 2.9, 42.08], [5.5, 5.87, 42.08], [-0.32, 3.9, 41.84], [6.57, 6.28, 41.67], [-0.61, 0.74, 41.24], [-0.6, 3.73, 39.85], [3.82, 4.11, 39.42], [-0.32, 0.56, 39.24], [2.75, 4.52, 39.01], [1.37, 1.55, 39.01], [1.06, 3.53, 38.77], [-5.81, 7.07, 38.6], [6.28, 6.69, 38.17], [0.77, 3.66, 36.76], [-0.36, 3.37, 36.38], [6.53, 6.95, 36.19], [-1.47, 3.01, 36.04], [-0.08, 0.05, 35.74], [2.37, 3.94, 35.63], [-7.22, 6.38, 35.43], [-6.1, 6.72, 35.06], [2.01, 3.62, 33.66], [0.88, 3.96, 33.34], [5.08, 6.28, 33.2], [-0.24, 4.37, 33.04], [-1.63, 1.45, 32.7], [-1.95, 3.43, 32.47], [-0.5, 1.08, 32.4], [0.6, 0.73, 31.99], [-2.05, 9.81, 48.9], [-3.15, 9.41, 48.72], [-4.41, 7.14, 48.09], [3.94, 3.05, 48.55], [-2.82, 6.08, 48.14], [-0.36, 10.01, 48.06], [-1.7, 6.41, 47.77], [-0.59, 6.64, 47.32], [-0.54, 9.73, 46.0], [-1.67, 9.98, 45.6], [-5.85, 6.33, 45.34], [5.47, 4.37, 45.23], [-4.19, 7.36, 45.1], [3.79, 3.43, 44.9], [-3.08, 7.01, 44.72], [-1.97, 6.71, 44.32], [0.77, 9.63, 42.92], [-0.3, 9.25, 42.49], [-1.7, 6.86, 42.32], [-1.37, 8.83, 42.08], [-5.51, 5.87, 42.08], [5.18, 3.9, 41.84], [-4.44, 6.28, 41.67], [-3.36, 6.67, 41.24], [4.9, 3.73, 39.85], [1.07, 10.04, 39.42], [-3.07, 6.49, 39.24], [0.0, 10.45, 39.01], [-1.38, 7.48, 39.01], [-1.7, 9.46, 38.77], [-0.31, 7.07, 38.6], [-4.73, 6.69, 38.17], [-1.96, 9.61, 36.73], [-3.09, 9.31, 36.36], [-4.5, 6.96, 36.19], [4.05, 3.02, 36.05], [-2.84, 5.99, 35.83], [-0.38, 9.91, 35.55], [-1.71, 6.34, 35.54], [-0.58, 6.63, 35.19], [-0.74, 9.65, 33.53], [-1.93, 9.86, 33.28], [-5.99, 6.4, 33.06], [5.15, 4.22, 33.09], [-4.43, 7.21, 32.05], [3.47, 3.33, 32.3], [-3.2, 7.04, 32.36], [-2.04, 6.92, 32.5]], "largest_force_eV_per_A": 0.039}, "run_times": ["structure search with the learned potential PET-MAD and D3 (240 atoms): 662 s on 16 vCPUs (Intel Xeon).", "r²SCAN+rVV10 potentials and edges of a bulk crystal in our DFT code, 2 runs (4 to 16 atoms): 6 to 10 s each on 16 vCPUs (AMD EPYC).", "HSE06 band edges of a bulk crystal in our DFT code, 2 runs (4 to 16 atoms): 7 to 15 s each on 16 vCPUs (AMD EPYC).", "r²SCAN+rVV10 relaxation of a slab in our DFT code, 5 runs (96 to 240 atoms): 74 to 845 s each on 16 vCPUs (AMD EPYC, Intel Xeon).", "r²SCAN+rVV10 single point of a slab in our DFT code, 5 runs (96 to 240 atoms): 49 to 320 s each on 16 vCPUs (AMD EPYC, Intel Xeon)."]}